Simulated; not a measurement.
{"property": "segregation of a dopant, solute or vacancy to a planar fault", "host": "W", "host_structure": "bcc", "fault": "top of the slip by 1/2[1 1 -1] on (1 1 2)", "guest": "Se on a site of W", "series": ["Guests on sites of W at the top of the slip by 1/2[1 1 -1] on (1 1 2) in bcc W"], "definition": "A segregation energy is that of the cell with the guest at a site, less that with it at the reference, 11.1 Å from the fault's middle. A negative one means that the fault binds the guest. The crystal has slipped by 0.43 of the vector, where its energy is highest, so a negative one lowers the barrier to slip.", "method": "r²SCAN, with plane waves and PAW, in a fixed periodic cell of 102 sites, in which the faults lie 22 Å apart and the guest 9.0 Å from its images. The learned potential PET-MAD, which knows no charge, relaxed 15 starts, with the guest or its neighbours pushed off each site. r²SCAN relaxed every atom, from each ideal site and from a form off it, keeping each start's symmetry, with each atomic plane's centre held sideways. The plane waves faded out smoothly about a cutoff of 450 eV, with Gaussian smearing of 0.2 eV, and energies are taken to zero width. It was relaxed on 4×4×1 k-points, and its energy is on 7×7×2. The DFT code's search for lower electronic states ran on each final structure, on the coarser mesh, and included magnetic ones. PBEsol and RPBE repeated the main sites as single points on r²SCAN's structures, at 330 and 330 eV. The structures were scaled by 0.995 for PBEsol and 1.009 for RPBE, which brings the pure host to that functional's own volume. There is no spin–orbit coupling, and no vibration or temperature. Neighbours are listed out to 3.35 Å, or to 1.22 times the nearest one's distance if that is more.", "known_errors": "These segregation energies haven't been checked against measurements. Wider or longer cells, or denser k-meshes, moved the energies of ten substitutional solutes in nonmagnetic elemental metals by 0.005 eV (5%) on average, and at most by 0.02. Larger cells weren't tried in compounds. A search with three times the starts and no symmetry changed one of 13 cases drawn at random, none of them an interstitial, by over 0.01 eV. That was Ni in TiN, by 0.06, which can leave its site in several directions. A metal's expansion is an estimate, corrected by the finer mesh's stress and a guessed stiffness, and can differ by 0.05 Å from its relaxed structure's.", "segregation_energy_on_the_site_nearest_the_fault's_middle_eV": {"r2SCAN": -1.782, "PBEsol": -1.536, "RPBE": -1.501}, "agreement": "The methods agree on the sign. They span 0.281, or 17% of their mean size.", "sites": [{"height_ang": -0.75, "segregation_energy_eV": {"r2SCAN": -1.782, "PBEsol": -1.536, "RPBE": -1.501}, "r2SCAN": {"without_the_guest": {"neighbours_ang": "2 W at 2.713, 5 W at 2.743, 1 W at 2.869, 3 W at 3.168", "bader_charge_e": -0.03}, "neighbours_ang": "1 W at 2.652, 2 W at 2.683, 2 W at 2.710, 1 W at 2.714, 1 W at 2.888, 1 W at 2.916, 1 W at 3.102, 2 W at 3.209", "move_off_the_site_ang": 0.1, "bader_charge_e": -0.85, "segregation_on_the_coarser_mesh_eV": -1.823}}, {"height_ang": -2.04, "segregation_energy_eV": {"r2SCAN": -0.566, "PBEsol": -0.454, "RPBE": -0.466}, "r2SCAN": {"without_the_guest": {"neighbours_ang": "1 W at 2.736, 4 W at 2.743, 2 W at 2.747, 1 W at 2.869, 1 W at 3.162, 4 W at 3.169", "bader_charge_e": 0.03}, "neighbours_ang": "1 W at 2.712, 1 W at 2.718, 1 W at 2.728, 1 W at 2.770, 1 W at 2.790, 2 W at 2.842, 1 W at 2.849, 2 W at 3.152, 2 W at 3.240, 1 W at 3.313", "move_off_the_site_ang": 0.15, "bader_charge_e": -0.76, "segregation_on_the_coarser_mesh_eV": -0.619}}, {"height_ang": -3.34, "segregation_energy_eV": {"r2SCAN": 0.001}, "r2SCAN": {"without_the_guest": {"neighbours_ang": "1 W at 2.732, 2 W at 2.738, 5 W at 2.745, 1 W at 3.158, 2 W at 3.163, 3 W at 3.170", "bader_charge_e": 0.01}, "neighbours_ang": "1 W at 2.697, 1 W at 2.754, 2 W at 2.760, 1 W at 2.765, 2 W at 2.776, 1 W at 2.787, 3 W at 3.188, 1 W at 3.195, 2 W at 3.202", "move_off_the_site_ang": 0.03, "bader_charge_e": -0.75, "segregation_on_the_coarser_mesh_eV": -0.068}}, {"height_ang": -9.8, "segregation_energy_eV": {"r2SCAN": 0.006}, "r2SCAN": {"without_the_guest": {"neighbours_ang": "8 W at 2.744, 6 W at 3.169", "bader_charge_e": 0.0}, "neighbours_ang": "1 W at 2.741, 4 W at 2.758, 3 W at 2.779, 1 W at 3.174, 2 W at 3.181, 2 W at 3.199, 1 W at 3.213", "move_off_the_site_ang": 0.02, "bader_charge_e": -0.74, "segregation_on_the_coarser_mesh_eV": -0.026}}, {"height_ang": -11.09, "role": "the reference", "stands_at_eV": 0.0, "r2SCAN": {"without_the_guest": {"neighbours_ang": "8 W at 2.744, 6 W at 3.169", "bader_charge_e": 0.0}, "neighbours_ang": "4 W at 2.760, 4 W at 2.768, 4 W at 3.189, 2 W at 3.194", "move_off_the_site_ang": 0.0, "bader_charge_e": -0.74}}], "relaxation_volume_at_the_reference_from_the_cell's_pressure_r2SCAN_ang3": -0.2, "clean_fault_r2SCAN": {"energy_mJ_per_m2": 2019, "expansion_along_the_normal_ang": 0.19, "volume_for_each_site_ang3": 16.05}, "perfect_crystal_r2SCAN": {"space_group": "Im-3m (229)", "unstrained_cell_to_which_the_indices_refer": {"a_ang": 3.169, "b_ang": 3.169, "c_ang": 3.169, "alpha": 90.0, "beta": 90.0, "gamma": 90.0}, "bulk_modulus_at_fixed_shape_and_sites_GPa": 319}, "structures_r2SCAN": {"about": "The atoms are those nearest the guest, in Å from it, with z along the fault's normal.", "cell_ang": [[0.0, -8.963, 0.0], [8.233, 4.482, 0.0], [0.65, -2.241, 22.181]], "at_a_height_of_-0.75_ang": ["Se 0.000 0.000 0.000", "W 0.995 0.000 -2.458", "W -0.841 -2.236 -1.217", "W -0.835 2.240 -1.219", "W -0.206 2.220 1.539", "W -0.201 -2.222 1.538", "W -2.714 0.004 0.043", "W 0.733 0.001 2.794", "W 2.915 0.000 0.045", "W -1.775 0.002 -2.544", "W 1.921 -2.262 -1.219", "W 1.923 2.264 -1.217", "W -2.030 0.000 2.880", "W 2.575 -2.269 1.579", "W 2.574 2.275 1.578", "W -2.925 -2.244 1.563", "W -2.930 2.246 1.562", "W -3.588 -2.234 -1.230", "W 0.080 -2.237 -3.792", "W -3.589 2.237 -1.230", "W 0.080 2.239 -3.792", "W 3.464 0.003 2.824", "W 0.123 4.481 0.051", "W 3.751 0.001 -2.523", "W -1.097 -2.239 4.137", "W -1.097 2.241 4.136", "W 1.642 2.242 4.142", "W 1.643 -2.240 4.144"], "at_the_reference": ["Se 0.000 0.000 0.000", "W -2.758 0.000 0.001", "W 2.759 0.000 -0.001", "W 0.922 0.000 -2.602", "W -0.922 0.000 2.602", "W -0.928 -2.260 -1.299", "W -0.929 2.261 -1.299", "W 0.929 2.261 1.299", "W 0.930 -2.261 1.299", "W -1.839 2.256 1.304", "W 1.841 2.255 -1.304", "W -1.840 -2.255 1.304", "W 1.840 -2.255 -1.304", "W 1.844 0.000 2.609", "W -1.843 0.001 -2.609", "W -3.655 2.236 -1.297", "W -3.655 -2.236 -1.297", "W 3.655 -2.236 1.297", "W 3.656 2.236 1.297", "W -0.002 -2.243 -3.876", "W 0.003 2.243 3.876", "W -0.001 2.242 -3.876", "W 0.002 -2.242 3.876", "W -3.662 0.001 2.583", "W 3.663 0.000 -2.583", "W 0.001 4.482 0.000"]}, "run_times": ["r²SCAN relaxation of the perfect crystal, in the DFT code (1 atoms): 11 s on 8 vCPUs (AMD EPYC).", "r²SCAN single points of the perfect crystal, in the DFT code (17 atoms): 306 s on 8 vCPUs (AMD EPYC).", "r²SCAN relaxations and single points along a slip, in the DFT code, 2 runs (17 atoms): 165 to 1,400 s each on 16 vCPUs (AMD EPYC).", "a search of a guest's sites and forms on the learned potential PET-MAD (102 atoms): 58 s on 16 vCPUs (AMD EPYC).", "r²SCAN runs of the wide cell without a guest, in the DFT code, 2 runs (102 atoms): 231 to 457 s each on 16 vCPUs (AMD EPYC, AMD EPYC 9755).", "r²SCAN relaxation and single point of a guest at one site, in the DFT code, 10 runs (102 atoms): 1,915 to 3,966 s each on 16 vCPUs (AMD EPYC 9755, Intel Xeon 6975P-C).", "PBEsol search for the perfect crystal's volume, in the DFT code (1 atoms): 5 s on 8 vCPUs (AMD EPYC).", "PBEsol single points on r²SCAN's structures, in the DFT code, 3 runs (102 atoms): 421 to 813 s each on 16 vCPUs (AMD EPYC, AMD EPYC 9755).", "RPBE search for the perfect crystal's volume, in the DFT code (1 atoms): 5 s on 8 vCPUs (AMD EPYC).", "RPBE single points on r²SCAN's structures, in the DFT code, 3 runs (102 atoms): 481 to 798 s each on 16 vCPUs (AMD EPYC, Intel Xeon 6975P-C)."]}